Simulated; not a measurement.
{"series": "Local modes of H_i in zinc-blende GaAs, by charge", "what_changes": "the charge", "about": "These values are gathered from the members' own records, and the series may have further members that aren't given here. A pair of members is compared in the methods that have both. The methods disagree on it if two put it in opposite orders, each by more than any stated margin, and it's otherwise too close to tell if one is within that margin. Signs are counted likewise. A percentage is null where the mean size is within the margin. Agreement between methods doesn't show that they're right.", "quantities": [{"quantity": "the harmonic wavenumber of the highest local vibrational mode of the defect's light atoms and their neighbours, in cm⁻¹", "methods_and_checks": ["Plane-wave PAW DFT in VASP, by finite displacements, in cells of 64 to 224 sites. Each method relaxes the defect itself, on one fixed lattice. A mode counts as local only outside the host's phonon bands, so a defect with none may still vibrate faster than one whose mode lies in a gap between them. Another method's value is for the mode that is highest in r²SCAN, though it may not be that method's own highest. It's r²SCAN's value times their ratio, which may be from a smaller cell or fewer k-points. A small v is a vacancy. For modes of H, r²SCAN passed a check against 43 measured lines, mostly stretches, in Si, Ge, III–V and II–VI compounds and oxides. Taking the anharmonic fundamental where one is given, it was 3.3% off on average and 12% at worst, and its changes between defects in one host were 15% off, with the right sign in all 61 that were over 3%. Ten of those stretches have only a harmonic value, which was 5% too high on average. With the same anharmonic shifts, HSE06 was about 4% off (mostly too high), PBEsol 6% (mostly too low) and RPBE 3%."], "members": [{"member": "-1", "note": "In r²SCAN it lies 430% above the host's phonon bands. The light atom with the largest share is H (99%), which is nearest to Ga at 1.66 Å.", "r²SCAN": 1512.0, "HSE06": 1474.0, "PBEsol": 1399.0, "RPBE": 1424.0}, {"member": "+1", "note": "In r²SCAN it lies 639% above the host's phonon bands. The light atom with the largest share is H (99%), which is nearest to As at 1.54 Å and Ga at 1.84 Å.", "r²SCAN": 2106.0, "HSE06": 2148.0, "PBEsol": 1996.0, "RPBE": 2051.0}], "agreement": {"margin": 10.0, "all methods": {"on_each_member's_sign": {"agree": 2, "disagree": 0}, "on_each_pair's_order": {"agree": 1, "disagree": 0}}, "HSE06 against r²SCAN": {"on_each_member's_sign": {"agree": 2, "disagree": 0}, "on_each_pair's_order": {"agree": 1, "disagree": 0}, "mean_difference": 2.0, "mean_absolute_difference_as_percent_of_the_mean_size": 2.2, "mean_absolute_difference_in_changes_between_members_as_percent_of_their_mean_size": 13.5}, "PBEsol against r²SCAN": {"on_each_member's_sign": {"agree": 2, "disagree": 0}, "on_each_pair's_order": {"agree": 1, "disagree": 0}, "mean_difference": -112.0, "mean_absolute_difference_as_percent_of_the_mean_size": 6.2, "mean_absolute_difference_in_changes_between_members_as_percent_of_their_mean_size": 0.5}, "RPBE against r²SCAN": {"on_each_member's_sign": {"agree": 2, "disagree": 0}, "on_each_pair's_order": {"agree": 1, "disagree": 0}, "mean_difference": -71.5, "mean_absolute_difference_as_percent_of_the_mean_size": 4.0, "mean_absolute_difference_in_changes_between_members_as_percent_of_their_mean_size": 5.6}}}]}